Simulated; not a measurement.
{"formula": "La2(CN2)3", "space_group": "R-3c", "property": "band gap", "method": {"name": "HSE06, without phonons or spin–orbit coupling, but for the values that name the coupling", "program": "dft", "known_error": "In our tests on crystals other than halides to which it gave 4 to 6 eV, HSE06 missed 14 measured band gaps by 0.4 eV on average, nearly always too narrow, and 28 edges of absorption by as much, either way."}, "notes": ["HSE06's band edges were sought on its k-mesh, at points where the ground state's bands lie at or near their edges, and where its own levels pointed to a narrower gap. So a place that symmetry doesn't fix is usually taken from those bands, and is only rough.", "Coordinates of k are in the reciprocal axes of the conventional cell."], "values": {"band_gap_eV": 4.95, "gap_type": "indirect", "valence_top_at": "near k = (0, 0.44, 1.42)", "conduction_bottom_at": "Γ", "least_direct_gap_eV": 5.0, "least_direct_gap_at": "Γ", "band_gap_with_spin_orbit_eV": 4.95}, "structure": {"cell": {"a": 6.986, "c": 30.289}, "sites": [["La", "12c", 0, 0, 0.1603], ["C", "18e", 0.2794, 0, 0.25], ["N", "36f", 0.017, 0.4273, 0.9541]], "relaxed_in": "r²SCAN", "starting_structure": "a guess, made by putting other elements into another crystal's structure, and relaxing or resizing it with learned potentials"}, "ground_state": {"method": "r²SCAN", "program": "dft", "energy_above_hull_meV_per_atom": 47, "band_gap_eV": 4.09, "magnetic_order": "none"}, "notes_on_the_results": {"notes": ["Spin–orbit coupling doesn't change the gap in r²SCAN on this structure, and so is taken not to change HSE06's.", "The remaining notes are on the crystal's structure and ground state.", "The crystal lies 47 meV per atom above another structure of this formula, one built by analogy with a form of Ce₂C₃N₆, in space group C2/m."]}, "run_times": {"this_property": ["HSE06 single point with band energies (22 atoms, 16 k-points, bands at 3 k-points): 24 s on 16 vCPUs (AMD EPYC).", "r²SCAN+SOC single point with band energies (22 atoms, 25 k-points, with a search for the band edges over many further k-points): 20 s on 16 vCPUs (AMD EPYC).", "Together these used 12 vCPU-minutes.", "Of these, the runs added for a study of the band edges with spin–orbit coupling (methods run: r²SCAN+SOC) used 5.3 vCPU-minutes.", "A calculation may also rest on runs that weren't added for it."]}}